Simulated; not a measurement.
{"formula": "Mg2Pt8As", "space_group": "P4/mmm", "property": "orbital make-up of the electronic states", "method": {"name": "r²SCAN, with Löwdin's projections of the states", "program": "our DFT code", "known_error": "In our tests on 61 crystals, our DFT code and VASP agreed within 0.05 eV on a centre and 1 point on a share nine times in ten, but another choice of orbitals often changes a share by 10 to 60% of itself, and typically moves a centre by 0.1 eV, or by 0.3 for an early metal's d and 0.7 for a metal's p."}, "notes": ["Our DFT code projects the states on free atoms' orbitals, made orthogonal by Löwdin's method, and our own script averages over energy, so counts and shares are approximate.", "A shell's centre is the mean energy of the middle 80% of its filled states, over all its element's atoms, and its marks are the means around their 10% and 90% points. Its count includes its share of the bonds, so a formally empty shell has one too.", "Energies are from the Fermi level, and states are counted down to −12 eV, or −17 for As 4s and As 4p. A shell may have gaps between its marks, so its centre is a mean and needn't be a level. Weight in a distant band can pull a mark far out, and the centre too.", "Densities of states are of both spins, and are converged to about 5%, except beside narrow peaks and in dips. Those at the Fermi level are averaged over about 0.1 eV, so beside a steep edge they take in its tail.", "The rest of the states lies in shells that aren't named, such as most elements' outer s, or in no orbital, as between the atoms. Most metals' empty p shells aren't projected on, so their neighbours' counts and shares take in part of that weight.", "These states are calculated without spin–orbit coupling, which would split Pt 5d."], "values": {"filled_shells": {"Pt 5d": {"electrons_per_atom": 9.0, "centre_eV": -3.27, "lower_mark_eV": -5.6, "upper_mark_eV": -1.1}, "As 4s": {"electrons_per_atom": 1.6, "centre_eV": -12.47, "lower_mark_eV": -13.6, "upper_mark_eV": -3.8}, "As 4p": {"electrons_per_atom": 3.5, "centre_eV": -5.45, "lower_mark_eV": -7.7, "upper_mark_eV": -1.2}}, "states_at_the_fermi_level_per_eV_per_atom": 0.74, "mean_states_per_eV_per_atom_in_ranges_from_the_fermi_level": {"−1.5 to 0 eV": 0.86, "−0.3 to 0 eV": 0.67, "0 to 0.3 eV": 0.6, "0 to 1.5 eV": 0.29}, "shares_at_the_fermi_level_percent": {"Pt 5d": 82, "As 4p": 3, "the rest": 15}, "states_at_the_fermi_level_per_eV_per_atom_of_its_element": {"Pt 5d": 0.83, "As 4s": 0.027, "As 4p": 0.25}}, "structure": {"cell": {"a": 3.935, "c": 11.099}, "sites": [["Mg", "2g", 0, 0, 0.3209], ["Pt", "2e", 0, 0.5, 0.5], ["Pt", "2h", 0.5, 0.5, 0.3247], ["Pt", "4i", 0, 0.5, 0.144], ["As", "1c", 0.5, 0.5, 0]], "relaxed_in": "r²SCAN", "starting_structure": "a guess, made by putting other elements into another crystal's structure, and relaxing or resizing it with learned potentials"}, "ground_state": {"method": "r²SCAN", "program": "our DFT code", "energy_above_hull_meV_per_atom": 8, "magnetic_order": "none"}, "notes_on_the_results": {"notes": ["Within 1.5 eV of the Fermi level the density of states, per eV and atom and averaged over about 0.1 eV, is highest (1.60) at −1.45 eV. Within 1.5 eV of the Fermi level it is lowest (0.11) at +0.75 eV."]}, "run_times": {"this_property": ["Our DFT code, r²SCAN single point with density of states (11 atoms, 324 k-points, 1,734-point k-mesh for the density of states): 27 s on 16 vCPUs (AMD EPYC)."]}}